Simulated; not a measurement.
{"material": "amorphous Si₄₉Al₃₉Mg₁₂ oxide", "family": "silicate, aluminate and oxynitride glasses", "design": {"Al": 39, "Mg": 12, "Sr": 0, "La": 0, "Y": 0, "Sc": 0, "Ta": 0, "Ti": 0, "nitrogen": 0}, "nominal_atomic_percent": {"Si": 18.25, "Al": 14.53, "Mg": 4.47, "O": 62.76}, "method": "One small cell of this glass, which a learned potential quenched from the melt. r²SCAN in the DFT code relaxed the atoms without spin, in a cell whose volume the potential had set, and HSE06 was run on the result. A gap lies between a cell's highest filled and lowest empty levels at Γ, so tail and defect states count. The formation energy is from the elements' crystals and O₂ and N₂ molecules, with no correction. The quench is many orders of magnitude faster than any real melt's, and the glass has no hydrogen or pores, so a deposited film may be denser or lighter. This composition may crystallise or unmix when it is really melted.", "check_against_measurements": "None of these values has been checked against measurements.", "atoms_in_the_cell": {"Al": 12, "Mg": 4, "O": 52, "Si": 15}, "shows_crystalline_order": false, "formation_energy_ev_per_atom": -2.992, "r2scan_gap_ev": 4.382, "hse06_gap_ev": 5.487, "relaxation": {"converged": true, "steps": 6, "energy_change_ev": -0.069, "largest_force_left_ev_per_angstrom": 0.062}, "structure_from_the_learned_potential": {"cubic_cell_side_angstrom": 10.367, "positions_angstrom": {"Al": [[4.493, 8.423, 0.327], [5.58, 1.006, 5.627], [10.032, 9.303, 1.819], [5.76, 6.945, 8.369], [8.708, 1.377, 6.211], [9.345, 6.695, 0.555], [0.696, 4.938, 6.438], [0.108, 9.784, 4.729], [7.558, 8.843, 9.948], [3.798, 1.944, 3.393], [7.962, 6.331, 5.774], [7.621, 10.197, 3.728]], "Mg": [[3.956, 6.864, 6.101], [2.694, 4.59, 3.758], [2.198, 7.993, 3.69], [3.478, 0.994, 0.083]], "O": [[7.966, 4.051, 8.808], [10.295, 3.072, 9.57], [4.093, 3.538, 7.58], [2.255, 1.806, 9.259], [4.712, 0.508, 4.041], [0.866, 2.702, 2.948], [1.026, 8.377, 5.228], [0.107, 8.244, 7.705], [3.17, 2.743, 4.863], [6.052, 7.742, 9.928], [8.397, 6.111, 1.84], [7.445, 5.655, 4.307], [9.262, 9.515, 3.464], [8.037, 2.082, 0.105], [8.978, 8.493, 0.655], [8.697, 6.501, 9.319], [7.311, 0.659, 5.334], [1.761, 6.38, 6.646], [0.639, 6.265, 0.546], [4.12, 3.507, 2.531], [1.117, 8.3, 2.049], [2.833, 1.262, 2.032], [1.114, 3.547, 7.335], [3.983, 5.07, 5.343], [6.534, 4.322, 2.044], [9.61, 2.284, 5.061], [3.953, 8.258, 4.438], [7.45, 1.009, 2.483], [5.083, 8.139, 7.295], [8.927, 3.903, 3.127], [2.365, 4.387, 9.415], [9.633, 10.194, 6.253], [9.3, 5.415, 6.803], [4.688, 0.306, 6.935], [8.495, 7.948, 5.937], [1.334, 0.288, 3.889], [4.066, 9.64, 9.388], [0.3, 0.501, 1.438], [5.518, 2.009, 0.968], [6.436, 8.955, 3.743], [4.371, 5.934, 8.354], [8.05, 9.142, 8.304], [8.616, 1.787, 7.855], [3.128, 7.342, 0.427], [4.818, 4.212, 10.272], [5.577, 2.739, 5.627], [7.019, 6.101, 7.373], [4.494, 9.171, 1.923], [2.668, 8.816, 7.241], [6.719, 10.187, 0.231], [2.335, 6.221, 2.736], [0.683, 4.542, 4.714]], "Si": [[6.995, 1.201, 0.968], [1.855, 6.936, 1.33], [7.795, 5.033, 2.842], [4.207, 3.554, 5.926], [4.882, 9.225, 3.501], [4.132, 9.412, 7.737], [8.776, 2.67, 9.174], [10.148, 3.354, 3.998], [8.346, 5.456, 8.189], [9.067, 8.856, 7.125], [3.905, 4.498, 8.916], [1.382, 7.954, 6.779], [1.264, 1.172, 2.519], [5.261, 3.614, 1.357], [1.43, 3.115, 8.876]]}}, "structure_relaxed_by_dft": {"cubic_cell_side_angstrom": 10.367, "positions_angstrom": {"Al": [[4.495, 8.419, 0.336], [5.57, 1.029, 5.632], [10.031, 9.316, 1.82], [5.77, 6.945, 8.386], [8.708, 1.366, 6.223], [9.351, 6.671, 0.579], [0.686, 4.911, 6.432], [0.122, 9.845, 4.74], [7.566, 8.836, 9.963], [3.767, 1.958, 3.386], [7.966, 6.305, 5.779], [7.622, 10.206, 3.734]], "Mg": [[3.955, 6.905, 6.1], [2.731, 4.629, 3.749], [2.194, 8.048, 3.671], [3.491, 0.999, 0.063]], "O": [[7.97, 4.028, 8.811], [10.308, 3.058, 9.588], [4.045, 3.57, 7.565], [2.281, 1.814, 9.24], [4.722, 0.542, 4.026], [0.865, 2.708, 2.923], [1.029, 8.412, 5.229], [0.12, 8.22, 7.708], [3.164, 2.801, 4.847], [6.064, 7.734, 9.945], [8.408, 6.089, 1.878], [7.421, 5.628, 4.32], [9.274, 9.55, 3.482], [8.048, 2.085, 0.126], [8.971, 8.471, 0.678], [8.706, 6.474, 9.335], [7.3, 0.663, 5.343], [1.747, 6.365, 6.601], [0.647, 6.252, 0.571], [4.11, 3.51, 2.513], [1.127, 8.329, 2.03], [2.819, 1.269, 2.007], [1.088, 3.529, 7.343], [4.013, 5.107, 5.349], [6.522, 4.319, 2.034], [9.648, 2.207, 5.046], [3.952, 8.295, 4.429], [7.444, 1.013, 2.483], [5.14, 8.148, 7.289], [8.887, 3.845, 3.153], [2.344, 4.408, 9.405], [9.63, 10.179, 6.276], [9.291, 5.399, 6.817], [4.651, 0.304, 6.915], [8.485, 7.924, 5.947], [1.357, 0.294, 3.855], [4.078, 9.63, 9.374], [0.268, 0.521, 1.416], [5.51, 2.002, 0.96], [6.436, 8.956, 3.721], [4.359, 5.962, 8.371], [8.058, 9.114, 8.314], [8.623, 1.767, 7.87], [3.136, 7.338, 0.441], [4.802, 4.208, 10.259], [5.571, 2.761, 5.646], [7.023, 6.082, 7.396], [4.478, 9.202, 1.918], [2.719, 8.729, 7.217], [6.721, 10.188, 0.228], [2.345, 6.263, 2.754], [0.652, 4.52, 4.712]], "Si": [[6.99, 1.206, 0.969], [1.855, 6.945, 1.343], [7.787, 4.999, 2.854], [4.206, 3.588, 5.922], [4.885, 9.249, 3.49], [4.153, 9.397, 7.731], [8.793, 2.658, 9.188], [10.15, 3.319, 3.991], [8.346, 5.436, 8.206], [9.077, 8.831, 7.136], [3.878, 4.516, 8.909], [1.384, 7.936, 6.759], [1.25, 1.181, 2.483], [5.248, 3.611, 1.342], [1.434, 3.113, 8.883]]}}, "run_times": ["a learned potential's quench at 7 K/ps in LAMMPS, 4 melts to a run, 4 runs (400 atoms): 3,449 to 3,938 s each on 4 vCPUs (AMD EPYC, Intel Xeon).", "a learned potential's quench of 6 small cells in LAMMPS (81 atoms): 231 s on 4 vCPUs (AMD EPYC).", "r²SCAN relaxation, 6 runs (81 to 83 atoms): 34 to 61 s each on 16 vCPUs (Intel Xeon).", "r²SCAN single point, 6 runs (81 to 83 atoms): 4 to 12 s each on 16 vCPUs (AMD EPYC, Intel Xeon).", "HSE06 single point, 6 runs (81 to 83 atoms): 19 to 43 s each on 16 vCPUs (Intel Xeon)."]}